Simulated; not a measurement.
{"property": "nucleation of a metal on a surface: a small cluster, flat against heaped", "metal": "Ru", "atoms": 3, "substrate": "bare MgO(100)", "series": ["Ru clusters on bare MgO(100), by the number of atoms", "Clusters of 3 atoms on bare MgO(100), by the metal", "Clusters of 3 Ru atoms, by the substrate"], "slab": "The slab was cut from the bulk crystal, with 3 planes, of which the lowest is held. Its back is bare and relaxed. Its cell has 96 atoms.", "method": "Plane-wave PAW DFT, with a dipole correction, a 2×2 k-mesh shifted off Γ and 0.03 eV of Gaussian smearing, from which the energies are extrapolated to none. r²SCAN+rVV10 (cutoff 570 eV) chose the structures. PBEsol (510 eV) and rev-vdW-DF2 (510 eV) relaxed those again wherever they give a value, with no wider search. All are on r²SCAN+rVV10's lattice. In the DFT code each final energy had a search for lower electronic states with collinear spins, which doesn't try every magnetic order. There is no spin–orbit, zero-point or thermal term, and no vibrations were calculated. The free atom is in each method's lowest state, which needn't be the real atom's.", "search": "The learned potentials PET-MAD-S v1.6.0 and PET-OMat-S v1.0.0 (with D3) and a third one relaxed 370 random, grown and altered starts, and any that split or came within 4.3 Å of its periodic image was dropped. r²SCAN+rVV10 at 450 eV on a 1×1 k-mesh shifted off Γ began to relax 14 of their low structures, and went on with 4, of which 2 had the full settings. A potential also chose some of the relaxations' steps, but every structure here ends on DFT's own forces (at most 0.06 eV/Å, or 0.08 in the other relaxed methods).", "definitions": "A cluster is heaped if an atom sits on top of others, or stands over 1.2 Å above one and clearly further from the slab, so an upright one counts. Any other is called flat, and can be tilted, puckered or even three-dimensional. Either may be a saddle. One under which a bond of the slab has parted counts apart, as reacted. Reactions, alloying and defects weren't searched for. But for their difference, the energies are of the lower of flat and heaped, and a positive binding is a gain.", "known_errors": "This method missed our own marks against measurements. In r²SCAN+rVV10, dimers' binding on metals had a median error of 47% (0.09 eV; always guessing the measured median gives 34%), too strong in 6 of 14, with the right sign in 10 of 11 changes over 0.1 eV. Lone atoms' binding, nearly all on metals, had a median error of 26% (0.53 eV; always guessing the measured median gives 15%), too strong in 21 of 26, with the right sign in 48 of 62 changes over 0.1 eV. Whether the flat cluster of six is the lower gave the observed wetting in 50 of 59 pairs, and wrongly said 'wets' in 9 and 'does not wet' in 0, while guessing that metals alone are wetted gets 50. No nitride, silica or passivated face was among these. A search of twice the effort from another seed, on 25 random pairs of this sort, ended over 0.1 eV lower for 8 of 129 structures and as much higher for 1 (by at most 1.2 eV, or 11% of that one's binding against free atoms). It found 6 forms that the first hadn't, and missed 3. With a denser mesh (and a metal one layer thicker) or a wider sheet, the binding per atom of 12 clusters of four against free atoms moved by at most 0.09 eV (2%). Heaped less flat moved by at most 0.11 eV (10% of its mean size), but for one case whose new search missed the lowest heap, by 2.0 eV.", "energies_eV": {"heaped less flat, for the whole cluster (positive if flat is lower)": {"r²SCAN+rVV10": -0.68, "PBEsol": -0.38, "rev-vdW-DF2": -0.73}, "binding per atom, against lone adatoms": {"r²SCAN+rVV10": 1.83, "PBEsol": 2.14, "rev-vdW-DF2": 2.0}, "binding of the last atom, against a lone adatom": {"r²SCAN+rVV10": 2.9, "PBEsol": 3.3, "rev-vdW-DF2": 3.13}, "energy per atom over the bulk metal": {"r²SCAN+rVV10": 3.51, "PBEsol": 3.95, "rev-vdW-DF2": 3.72}, "binding per atom, against free atoms": {"r²SCAN+rVV10": 3.16, "PBEsol": 3.82, "rev-vdW-DF2": 3.44}}, "agreement_on_the_sign": {"heaped less flat, for the whole cluster (positive if flat is lower)": "all 3 methods agree", "binding per atom, against lone adatoms": "all 3 methods agree"}, "changes_of_form": ["The methods' values for the flat cluster are of unlike magnetic states, whose atoms' moments sum to 7.6 μB in r²SCAN+rVV10, 3.6 μB in PBEsol and 7.4 μB in rev-vdW-DF2."], "structures_in_r²SCAN+rVV10": {"surface_cell_ang": [[11.87, 0.0], [0.0, 11.87]], "flat": {"shape": "planar", "raised_atoms": 0, "distances_between_neighbours_ang": [2.36, 2.36, 2.69], "each_atom's_nearest_in_the_slab_ang": ["O 2.23", "O 2.23", "O 2.09"], "heights_over_the_clean_slab's_highest_atom_but_H_ang": [2.19, 2.19, 2.04], "largest_move_of_a_slab_atom_but_H_ang": 0.14, "bader_charge_e": -0.4, "atoms'_Hirshfeld_moments_muB": [2.6, 2.6, 2.4], "moment_of_the_cell_muB": 8.0, "highest_filled_and_lowest_empty_level_on_the_mesh_from_the_vacuum_eV": [-3.73, -2.99], "binding_within_the_cluster_lifted_off_and_frozen_eV": 6.27, "binding_of_that_frozen_cluster_to_the_slab_eV": 2.53, "distance_to_its_periodic_image_ang": 9.6, "atoms_from_its_middle_ang": ["Ru -0.49 1.41 0.05", "Ru 1.41 -0.49 0.05", "Ru -0.91 -0.91 -0.10"], "nearest_slab_atoms_ang": ["O -1.00 -1.00 -2.18", "O 2.07 -0.90 -2.04", "O -0.90 2.07 -2.04", "Mg 0.64 0.64 -2.24", "Mg 0.56 -2.49 -2.06", "Mg -2.49 0.56 -2.06", "Mg -2.47 -2.47 -2.19", "Mg 3.57 0.60 -2.15", "Mg 0.60 3.57 -2.15"]}, "heaped": {"shape": "planar", "raised_atoms": 1, "distances_between_neighbours_ang": [2.34, 2.34, 2.4], "each_atom's_nearest_in_the_slab_ang": ["O 2.15", "O 2.16", "O 4.41"], "heights_over_the_clean_slab's_highest_atom_but_H_ang": [2.16, 2.16, 4.17], "largest_move_of_a_slab_atom_but_H_ang": 0.11, "bader_charge_e": -0.28, "atoms'_Hirshfeld_moments_muB": [2.5, 2.5, 2.6], "moment_of_the_cell_muB": 8.0, "highest_filled_and_lowest_empty_level_on_the_mesh_from_the_vacuum_eV": [-3.91, -3.07], "binding_within_the_cluster_lifted_off_and_frozen_eV": 6.57, "binding_of_that_frozen_cluster_to_the_slab_eV": 2.9, "distance_to_its_periodic_image_ang": 9.5, "atoms_from_its_middle_ang": ["Ru -1.20 -0.01 -0.67", "Ru 1.20 -0.01 -0.67", "Ru 0.00 0.02 1.34"], "nearest_slab_atoms_ang": ["O -1.53 -0.01 -2.80", "O 1.53 -0.01 -2.80", "Mg 0.00 1.57 -2.82", "Mg 0.00 -1.59 -2.82", "Mg -3.01 1.50 -2.86", "Mg -3.01 -1.53 -2.86", "Mg 3.01 1.50 -2.86", "Mg 3.01 -1.53 -2.86"]}}, "lone_adatom": {"binding_against_the_free_atom_eV": {"r²SCAN+rVV10": 1.33, "PBEsol": 1.68, "rev-vdW-DF2": 1.44}, "in_r²SCAN+rVV10": {"each_atom's_nearest_in_the_slab_ang": ["O 1.95"], "heights_over_the_clean_slab's_highest_atom_but_H_ang": [1.99], "largest_move_of_a_slab_atom_but_H_ang": 0.1, "bader_charge_e": -0.23, "atoms'_Hirshfeld_moments_muB": [1.9], "moment_of_the_cell_muB": 2.0, "highest_filled_and_lowest_empty_level_on_the_mesh_from_the_vacuum_eV": [-3.56, -2.34]}}, "free_atom's_unpaired_electrons": {"r²SCAN+rVV10": 4.0, "PBEsol": 4.0, "rev-vdW-DF2": 4.0, "HSE06+D3(BJ)": 4.0}, "bulk_metal_cohesive_energy_eV": {"r²SCAN+rVV10": 6.67, "PBEsol": 7.77, "rev-vdW-DF2": 7.16}, "clean_slab_in_r²SCAN+rVV10": {"band_edges_from_the_vacuum_on_a_2x2_mesh_through_Gamma_eV": [-5.46, -1.36]}, "other_runs": "Those of the lone adatom, the clean slab and the other references are in this pair's record of two atoms, and each smaller cluster's in its own.", "run_times": ["relaxations with a learned potential, and not DFT, 4 runs (99 atoms): 1 to 12 s each on one shared H100.", "search for a cluster's structures on the learned potential PET-MAD-S v1.6.0 (99 atoms): 356 s on 8 vCPUs (Intel Xeon).", "search for a cluster's structures on the learned potential PET-OMat-S v1.0.0 (99 atoms): 375 s on 8 vCPUs (AMD EPYC).", "r²SCAN+rVV10 points of a first look at a cluster, in the DFT code, 6 runs (99 atoms): 505 to 820 s each on 8 vCPUs (AMD EPYC).", "r²SCAN+rVV10 points of a first look at a cluster (first steps chosen on PET-OMat-S v1.0.0, corrected to them), in the DFT code, 4 runs (99 atoms): 408 to 524 s each on 8 vCPUs (AMD EPYC).", "r²SCAN+rVV10 points of a first look at a cluster (first steps chosen on PET-MAD-S v1.6.0, corrected to them), in the DFT code, 4 runs (99 atoms): 703 to 1,061 s each on 8 vCPUs (AMD EPYC).", "r²SCAN+rVV10 points that relax a cluster (first steps chosen on PET-OMat-S v1.0.0, corrected to them), in the DFT code, 3 runs (99 atoms): 218 to 550 s each on 8 vCPUs (AMD EPYC).", "r²SCAN+rVV10 points that relax a cluster (first steps chosen on PET-MAD-S v1.6.0, corrected to them), in the DFT code (99 atoms): 237 s on 8 vCPUs (AMD EPYC).", "r²SCAN+rVV10 points that relax a cluster, with the search for lower states (first steps chosen on PET-OMat-S v1.0.0, corrected to them), in the DFT code, 2 runs (99 atoms): 1,077 to 1,228 s each on 16 vCPUs (AMD EPYC, Intel Xeon).", "PBEsol points that relax a cluster, with the search for lower states (first steps chosen on PET-OMat-S v1.0.0, corrected to them), in the DFT code, 2 runs (99 atoms): 815 to 1,627 s each on 16 vCPUs (AMD EPYC, Intel Xeon).", "rev-vdW-DF2 points that relax a cluster, with the search for lower states (first steps chosen on PET-OMat-S v1.0.0, corrected to them), in the DFT code, 2 runs (99 atoms): 707 to 1,794 s each on 16 vCPUs (Intel Xeon).", "r²SCAN+rVV10 single points of a cluster lifted off its slab, with the search for lower states, in the DFT code, 2 runs (3 atoms): 250 to 343 s each on 8 vCPUs (AMD EPYC, Intel Xeon)."]}